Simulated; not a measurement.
{"property": "how strain changes a point defect's energies", "host": "bixbyite Sc2O3", "formula": "Sc2O3", "defect": "Mg on a site of Sc paired with a vacancy of O", "symbol": "Mg_Sc–v_O", "method": "Plane-wave PAW DFT, in a supercell of 160 sites with one k-point away from Γ, Gaussian smearing of 0.01 eV and no symmetry, at 0 K and without vibrations, dispersion or spin–orbit coupling. Each charge starts from its own lowest site, structure and spin, which a search of many sites, rebonded shapes and random moves had found in r²SCAN and HSE06, without strain and with an older build. HSE06 relaxed the atoms to 0.005 eV/Å without strain, and to 0.01 at each strain of the series. DD-r²SCAN and r²SCAN each moved the atoms again, without strain. Each method has its own lattice and elastic constants, and its cutoff's middle is 510 eV in HSE06, 570 eV in DD-r²SCAN and 570 eV in r²SCAN. DD-r²SCAN is a dielectric-dependent global hybrid on r²SCAN, whose 23.5% of exact exchange is the inverse of r²SCAN's optical permittivity. Each relaxed cell was searched for lower electronic states, with an open shell's net spin held. A strained one starts from the unstrained structure and magnetic order, so another form may come lower under strain. Dipoles come from the stress less the perfect supercell's, averaged over the defect's own symmetry. Charged formation energies have Kumagai and Oba's correction, with r²SCAN's static permittivity and its slope in the strain. Their dipoles take the band edge's own slope, in place of the program's estimated offset.", "known_error": "Against measurements, and as a share of their mean size, HSE06 missed the volumes of 12 dopants in Si, Ge, GaAs and diamond by 20% on average, the pressure shifts of 16 levels in Si, Ge, GaAs and InP by 19%, and the traceless dipoles of 6 defects in Si and diamond by 26%, with every clear sign right. Most of those levels' shifts are largely the band's own. No other host was checked, and so no oxide or nitride.", "definitions": "Strain and stress are positive in tension. The conventional cell's a lies along x and its b in the plane of x and y, and tensors are listed as xx, yy, zz, yz, xz and xy. The elastic dipole is minus the formation energy's slope in the strain, with the atoms' chemical potentials fixed. The relaxation volume is that energy's slope in the pressure, where 1 Å³ is 6.24 meV/GPa. It's the crystal's change of volume at a fixed number of sites. An atom's listed neighbours are only its nearest, and may leave out bonds that are over about a tenth longer. So these volumes and the series leave out the new site that a vacancy's atom may take elsewhere, which its formation volume and enthalpy would include. A charged defect's values depend on where its electrons go, and have the Fermi level tied to the valence band's top unless they name the conduction band. Where a strain splits either edge, dipoles and slopes take its mean, while the series takes the highest valence state and the lowest conduction one. Under biaxial strain the crystal is a film on the named plane with a free face, and under uniaxial stress a bar along the named direction with free sides, both by linear elasticity. Planes or directions that are alike in HSE06 are listed apart where another method tells them apart. They may be alike only by chance. Otherwise that method's state has less symmetry, or a slight distortion was averaged away in HSE06, and then which of them is singled out is arbitrary. Slopes are for the printed orientation under each equivalent plane or direction. The series takes at each sign the one that lowers the energy most, as if the defect could turn. Each charge is oriented and turned by itself, so the difference of two charges' printed slopes needn't be a level's. The values hold only for the printed form and its copies under the host's symmetry. Any form on an unlike site or along an unlike bond wasn't strained, though it can lie close in energy and have slopes of the other sign.", "notes": ["All the methods share a supercell and k-point that needn't have the host's symmetry. Where an unpaired electron has nearly equal orbitals to choose from, that can pick one or turn the dipole."], "host_crystal": {"space_group": "Ia-3", "a_b_c_Å": {"HSE06": [9.825, 9.825, 9.825], "DD-r²SCAN": [9.799, 9.799, 9.799], "r²SCAN": [9.834, 9.834, 9.834]}, "volume_per_atom_Å3": {"HSE06": 11.85, "DD-r²SCAN": 11.76, "r²SCAN": 11.89}, "bulk_modulus_GPa": {"HSE06": 182, "DD-r²SCAN": 192, "r²SCAN": 182}, "elastic_constants_in_HSE06_GPa": {"C11": 292, "C12": 128, "C44": 95}, "band_gap_eV": {"HSE06": 5.71, "DD-r²SCAN": 6.73, "r²SCAN": 4.44}, "gap_under_pressure_meV_per_GPa": {"HSE06": 8.1, "DD-r²SCAN": 8.1, "r²SCAN": 8.3}, "dipole_to_add_per_unit_charge_for_the_conduction_band_in_HSE06_eV": [1.5, 1.5, 1.5, 0.0, 0.0, 0.0]}, "states": [{"charge": 1, "net_spin_μB": 0, "structure_in_HSE06": {"point_group_within_0.1_Å": "1", "in_words": "One Mg has 5 O at 2.00 to 2.12 Å, and lies 0.32 Å from a site of Sc, which in the perfect crystal has 6 neighbours at a mean 2.12 Å. A site of O, which in the perfect crystal has 4 neighbours at a mean 2.12 Å, is empty, with 3 Sc at 2.29 to 2.34 Å and 1 Mg at 2.43 Å from its middle.", "nearest_atoms_Å": ["Mg 0.74 -0.42 -0.87", "O 1.90 0.45 -2.25", "O -0.39 -1.85 -1.74", "O 1.50 -1.82 0.39", "O 1.76 0.85 0.49", "O -0.79 0.82 -1.68", "Sc -2.41 -0.76 1.90", "Sc 0.71 1.97 1.86", "Sc -1.96 1.92 -0.44"]}, "Bader_charges_and_volumes_in_HSE06": "Mg +1.75 e and 5.2 Å³; the perfect host's O -1.43 e and 14.1 Å³; the perfect host's Sc +2.14 e and 8.4 Å³", "elastic_dipole_eV": {"HSE06": [-0.1, 0.1, -0.6, 2.3, -0.3, 0.0], "DD-r²SCAN": [-0.4, -0.2, -1.0, 2.5, -0.2, -0.2], "r²SCAN": [-0.1, 0.0, -0.7, 2.4, -0.2, -0.2]}, "relaxation_volume_Å3": {"HSE06": -0.2, "DD-r²SCAN": -0.4, "r²SCAN": -0.2}, "relaxation_volume_with_the_Fermi_level_at_the_conduction_band_Å3": {"HSE06": 1.1, "DD-r²SCAN": 0.9, "r²SCAN": 1.1}, "slopes_of_the_formation_energy": {"meV_per_%_of_biaxial_strain": {"(0 0 1)": {"HSE06": -6, "DD-r²SCAN": -2, "r²SCAN": -5}, "(0 1 0)": {"HSE06": 7, "DD-r²SCAN": 12, "r²SCAN": 9}, "(1 0 0)": {"HSE06": 4, "DD-r²SCAN": 7, "r²SCAN": 6}}, "meV_per_%_of_strain_under_uniaxial_stress": {"[1 1 0]": {"HSE06": -2, "DD-r²SCAN": 1, "r²SCAN": 1}, "[1 -1 0]": {"HSE06": -2, "DD-r²SCAN": -3, "r²SCAN": -5}, "[1 0 -1]": {"HSE06": -1, "DD-r²SCAN": 2, "r²SCAN": 1}, "[1 0 1]": {"HSE06": 6, "DD-r²SCAN": 8, "r²SCAN": 6}, "[0 1 -1]": {"HSE06": 30, "DD-r²SCAN": 33, "r²SCAN": 32}, "[0 1 1]": {"HSE06": -27, "DD-r²SCAN": -27, "r²SCAN": -27}}}}, {"charge": 0, "net_spin_μB": 1, "structure_in_HSE06": {"point_group_within_0.04_Å": "1", "in_words": "One Mg has 5 O at 2.02 to 2.12 Å, and lies 0.16 Å from a site of Sc, which in the perfect crystal has 6 neighbours at a mean 2.12 Å. A site of O, which in the perfect crystal has 4 neighbours at a mean 2.12 Å, is empty, with 3 Sc at 2.17 to 2.23 Å and 1 Mg at 2.27 Å from its middle. The largest moments, in μB, are 0.23 on Sc, 0.23 on Sc and 0.17 on Sc.", "nearest_atoms_Å": ["Mg -0.75 0.49 0.69", "O -2.07 1.43 1.92", "O 0.31 -0.86 1.89", "O -1.87 -0.94 -0.36", "O -1.58 1.75 -0.79", "O 0.64 1.84 1.55", "Sc 1.87 0.49 -2.28", "Sc 1.50 -2.08 0.67", "Sc -0.71 -1.70 -1.88"]}, "elastic_dipole_eV": {"HSE06": [-1.8, -1.2, -1.6, 0.0, -0.4, -1.2], "DD-r²SCAN": [-2.3, -1.5, -1.9, 0.2, -0.5, -1.3], "r²SCAN": [-2.0, -1.3, -1.7, 0.2, -0.3, -1.3]}, "relaxation_volume_Å3": {"HSE06": -1.3, "DD-r²SCAN": -1.6, "r²SCAN": -1.5}, "slopes_of_the_formation_energy": {"meV_per_%_of_biaxial_strain": {"(0 0 1)": {"HSE06": 17, "DD-r²SCAN": 21, "r²SCAN": 18}, "(0 1 0)": {"HSE06": 24, "DD-r²SCAN": 29, "r²SCAN": 26}, "(1 0 0)": {"HSE06": 11, "DD-r²SCAN": 13, "r²SCAN": 12}}, "meV_per_%_of_strain_under_uniaxial_stress": {"[1 1 0]": {"HSE06": 21, "DD-r²SCAN": 24, "r²SCAN": 23}, "[1 -1 0]": {"HSE06": -9, "DD-r²SCAN": -8, "r²SCAN": -9}, "[1 0 -1], [0 1 1]": {"HSE06": 4, "DD-r²SCAN": 4, "r²SCAN": 4}, "[1 0 1]": {"HSE06": 14, "DD-r²SCAN": 17, "r²SCAN": 14}, "[0 1 -1]": {"HSE06": 5, "DD-r²SCAN": 7, "r²SCAN": 7}}}}, {"charge": -1, "net_spin_μB": 0, "structure_in_HSE06": {"point_group_within_0.1_Å": "1", "in_words": "One Mg has 5 O at 2.11 to 2.14 Å, and lies on a site of Sc, which in the perfect crystal has 6 neighbours at a mean 2.12 Å. A site of O, which in the perfect crystal has 4 neighbours at a mean 2.12 Å, is empty, with 3 Sc at 2.07 to 2.15 Å and 1 Mg at 2.15 Å from its middle.", "nearest_atoms_Å": ["Mg -0.71 0.48 0.66", "Sc 1.78 0.44 -2.17", "O -2.09 1.42 1.94", "O 0.28 -0.85 2.00", "O -1.96 -0.94 -0.32", "O -1.65 1.77 -0.77", "Sc 1.44 -2.00 0.66", "O 0.61 1.87 1.60", "Sc -0.70 -1.65 -1.79"]}, "elastic_dipole_eV": {"HSE06": [-0.9, -0.1, -0.8, -0.5, -0.5, 0.0], "DD-r²SCAN": [-1.4, -0.3, -1.1, -0.4, -0.6, -0.1], "r²SCAN": [-1.1, -0.2, -1.0, -0.3, -0.5, -0.1]}, "relaxation_volume_Å3": {"HSE06": -0.5, "DD-r²SCAN": -0.8, "r²SCAN": -0.7}, "relaxation_volume_with_the_Fermi_level_at_the_conduction_band_Å3": {"HSE06": -1.8, "DD-r²SCAN": -2.1, "r²SCAN": -2.0}, "slopes_of_the_formation_energy": {"meV_per_%_of_biaxial_strain": {"(0 0 1)": {"HSE06": 3, "DD-r²SCAN": 6, "r²SCAN": 4}, "(0 1 0)": {"HSE06": 16, "DD-r²SCAN": 22, "r²SCAN": 20}, "(1 0 0)": {"HSE06": 2, "DD-r²SCAN": 2, "r²SCAN": 2}}, "meV_per_%_of_strain_under_uniaxial_stress": {"[1 1 0], [1 -1 0]": {"HSE06": 1, "DD-r²SCAN": 2, "r²SCAN": 1}, "[1 0 -1]": {"HSE06": 0, "DD-r²SCAN": 1, "r²SCAN": 2}, "[1 0 1]": {"HSE06": 13, "DD-r²SCAN": 16, "r²SCAN": 14}, "[0 1 -1]": {"HSE06": -5, "DD-r²SCAN": -4, "r²SCAN": -3}, "[0 1 1]": {"HSE06": 7, "DD-r²SCAN": 6, "r²SCAN": 5}}}}], "levels": [{"transition": "(+1/0)", "notes": ["These charges' lowest forms are different centres, on unlike sites, along unlike axes or with their parts exchanged. So this level and its shifts hold only if the defect can move from one to the other."], "above_the_valence_band_eV": {"HSE06": 3.92, "DD-r²SCAN": 4.39, "r²SCAN": 3.13}, "growth_of_its_distance_from_the_valence_band_meV_per_GPa": {"HSE06": -7, "DD-r²SCAN": -7, "r²SCAN": -8}, "growth_of_its_distance_from_the_conduction_band_meV_per_GPa": {"HSE06": 16, "DD-r²SCAN": 15, "r²SCAN": 16}}, {"transition": "(0/-1)", "above_the_valence_band_eV": {"HSE06": 4.66, "DD-r²SCAN": 5.28, "r²SCAN": 3.91}, "growth_of_its_distance_from_the_valence_band_meV_per_GPa": {"HSE06": 5, "DD-r²SCAN": 5, "r²SCAN": 5}, "growth_of_its_distance_from_the_conduction_band_meV_per_GPa": {"HSE06": 3, "DD-r²SCAN": 3, "r²SCAN": 3}}], "agreement_of_the_methods": "Each of the defect's volumes and slopes has 3 methods. Of the 18 that aren't close to zero, they agree on every sign, and their range is a median 16% of the largest size. They agree on the order of the charges' volumes.", "series_in_HSE06": {"hydrostatic_pressure": {"volume_change_%": [-1.5, 0.0, 1.5], "pressure_GPa": [2.83, 0.0, -2.64], "band_gap_eV": [5.734, 5.712, 5.69], "charge_+1": {"change_in_formation_energy_meV": [-8, 0, -2], "the_same_at_the_conduction_band_meV": [13, 0, -24], "mean_distance_from_Mg_to_its_5_nearest_O_Å": [2.047, 2.06, 2.074], "mean_distance_from_an_empty_site_of_O_to_its_neighbours_Å": [2.332, 2.349, 2.366]}, "charge_0": {"change_in_formation_energy_meV": [-28, 0, 18], "mean_distance_from_Mg_to_its_5_nearest_O_Å": [2.077, 2.092, 2.106], "mean_distance_from_an_empty_site_of_O_to_its_neighbours_Å": [2.209, 2.227, 2.245]}, "charge_-1": {"change_in_formation_energy_meV": [-15, 0, 4], "mean_distance_from_Mg_to_its_5_nearest_O_Å": [2.114, 2.13, 2.145], "mean_distance_from_an_empty_site_of_O_to_its_neighbours_Å": [2.11, 2.127, 2.145]}, "(+1/0)_between_different_centres_above_the_valence_band_eV": [3.899, 3.919, 3.939], "(0/-1)_above_the_valence_band_eV": [4.669, 4.656, 4.642]}, "biaxial_strain_on_(0 0 1)_unless_another_is_named": {"strain_%": [-2.0, -1.0, 0.0, 1.0, 2.0], "stress_GPa": [-6.55, -3.17, 0.0, 2.97, 5.76], "volume_change_per_unit_strain": 1.13, "band_gap_eV": [5.673, 5.697, 5.712, 5.649, 5.582], "rise_of_the_valence_top_beyond_its_mean_slope_meV": [67, 31, 0, 46, 92], "charge_+1": {"plane": ["(0 1 0)", "(0 1 0)", null, "(0 0 1)", "(0 0 1)"], "change_in_formation_energy_meV": [9, 12, 0, 31, 45], "the_same_at_the_conduction_band_meV": [-30, -3, 0, -32, -86], "mean_distance_from_Mg_to_its_5_nearest_O_Å": [2.038, 2.049, 2.06, 2.07, 2.079], "mean_distance_from_an_empty_site_of_O_to_its_neighbours_Å": [2.318, 2.333, 2.349, 2.362, 2.376]}, "charge_0": {"plane": ["(0 1 0)", "(0 1 0)", null, "(1 0 0)", "(1 0 0)"], "change_in_formation_energy_meV": [-84, -33, 0, 3, -9], "mean_distance_from_Mg_to_its_5_nearest_O_Å": [2.064, 2.077, 2.092, 2.099, 2.106], "mean_distance_from_an_empty_site_of_O_to_its_neighbours_Å": [2.201, 2.214, 2.227, 2.244, 2.262]}, "charge_-1": {"plane": ["(0 1 0)", "(0 1 0)", null, "(1 0 0)", "(1 0 0)"], "change_in_formation_energy_meV": [-137, -57, 0, -52, -120], "mean_distance_from_Mg_to_its_5_nearest_O_Å": [2.098, 2.113, 2.13, 2.134, 2.14], "mean_distance_from_an_empty_site_of_O_to_its_neighbours_Å": [2.104, 2.115, 2.127, 2.145, 2.163]}, "(+1/0)_between_different_centres_above_the_valence_band_eV": [3.826, 3.874, 3.919, 3.891, 3.866], "(0/-1)_above_the_valence_band_eV": [4.603, 4.632, 4.656, 4.6, 4.544]}, "uniaxial_stress_along_[1 1 0]_unless_another_is_named": {"strain_%": [-1.0, 0.0, 1.0], "stress_GPa": [-2.39, 0.0, 2.29], "volume_change_per_unit_strain": 0.43, "band_gap_eV": [5.704, 5.712, 5.688], "rise_of_the_valence_top_beyond_its_mean_slope_meV": [15, 0, 18], "charge_+1": {"direction": ["[0 1 -1]", null, "[0 1 1]"], "change_in_formation_energy_meV": [-21, 0, -13], "the_same_at_the_conduction_band_meV": [-30, 0, -38], "mean_distance_from_Mg_to_its_5_nearest_O_Å": [2.055, 2.06, 2.063], "mean_distance_from_an_empty_site_of_O_to_its_neighbours_Å": [2.345, 2.349, 2.352]}, "charge_0": {"direction": ["[1 1 0]", null, "[1 -1 0]"], "change_in_formation_energy_meV": [-25, 0, -12], "mean_distance_from_Mg_to_its_5_nearest_O_Å": [2.084, 2.092, 2.094], "mean_distance_from_an_empty_site_of_O_to_its_neighbours_Å": [2.223, 2.227, 2.231]}, "charge_-1": {"direction": ["[1 0 1]", null, "[0 1 -1]"], "change_in_formation_energy_meV": [-30, 0, -26], "mean_distance_from_Mg_to_its_5_nearest_O_Å": [2.12, 2.13, 2.133], "mean_distance_from_an_empty_site_of_O_to_its_neighbours_Å": [2.127, 2.127, 2.136]}, "(+1/0)_between_different_centres_above_the_valence_band_eV": [3.916, 3.919, 3.921], "(0/-1)_above_the_valence_band_eV": [4.65, 4.656, 4.641]}}, "run_times": ["HSE06 relaxation and search for lower states of the perfect supercell, in the DFT code (160 atoms): 33 s on one H200.", "HSE06 relaxation and search for lower states, in the DFT code, 3 runs (159 atoms): 40 to 48 s each on one H100.", "HSE06 relaxations and searches for lower states under strain of the perfect supercell, in the DFT code, 9 runs (160 atoms): 64 to 115 s each on one H200.", "HSE06 relaxations and searches for lower states under strain, in the DFT code, 3 runs (159 atoms): 195 to 283 s each on one H100.", "DD-r²SCAN relaxation and search for lower states of the perfect supercell, in the DFT code (160 atoms): 51 s on one H200.", "DD-r²SCAN relaxation and search for lower states, in the DFT code, 3 runs (159 atoms): 55 to 73 s each on one H100.", "r²SCAN relaxation and search for lower states of the perfect supercell, in the DFT code (160 atoms): 311 s on 8 vCPUs (AMD EPYC).", "r²SCAN relaxation and search for lower states, in the DFT code, 3 runs (159 atoms): 383 to 889 s each on 8 vCPUs (AMD EPYC 9755)."]}